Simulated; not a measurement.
{"formula": "LiOsO2F2", "space_group": "P2_1/c", "property": "effective masses", "method": {"name": "r²SCAN without spin–orbit coupling or phonons, as the bare bands' conductivity masses, averaged over each edge's carriers at 300 K", "program": "The DFT code and BoltzTraP2 26.3.1"}, "notes": ["A carrier's mass is the harmonic mean over directions.", "The distance to the next band is the least at one k-point, among the states within 0.1 eV of the edge.", "Spin–orbit coupling on its heavy atoms can change the masses markedly.", "The moments are held in their order, which a real crystal may have lost at 300 K. Another order, even of nearly the same energy, can halve or double a heavy mass.", "Values are capped at 50 mₑ. A heavier mass is only rough, and the interpolation's noise can make it far too light.", "The remaining notes are on the crystal's structure and ground state.", "With spin–orbit coupling a gap in r²SCAN is usually too narrow, so it needn't be nearer the real one than the gap without.", "The magnetic orders were compared without spin–orbit coupling, which is strong on Os, and can change which is lowest.", "r²SCAN can choose the wrong magnetic order, or give one to a crystal that really has none."], "caution": "Some of these results are doubtful; see the notes after them.", "structure": {"cell": {"a": 7.455, "b": 4.978, "c": 7.079, "beta": 101.98}, "sites": [["Li", "4e", 0.1448, 0.2321, 0.3478], ["Os", "4e", 0.3346, 0.7401, 0.1975], ["O", "4e", 0.3134, 0.6092, 0.939], ["O", "4e", 0.448, 0.0737, 0.8072], ["F", "4e", 0.0925, 0.5642, 0.1934], ["F", "4e", 0.1931, 0.0646, 0.0905]], "relaxed_in": "r²SCAN", "starting_structure": "a guess, made by putting other elements into another crystal's structure, and relaxing or resizing it with learned potentials"}, "values": {"electron_mass_mₑ": 3.5, "electron_masses_by_direction_mₑ": {"along c": 1.4, "along b": 6.5, "normal to the bc plane": "over 50"}, "electron_density_of_states_mass_mₑ": 9.2, "effective_density_of_conduction_states_at_300_K_per_cm3": 7e+20, "distance_to_the_next_conduction_band_of_its_spin_eV": 0.0, "hole_mass_mₑ": 2.6, "hole_masses_by_direction_mₑ": {"along c": 0.94, "along b": 9.2, "normal to the bc plane": "over 50"}, "hole_density_of_states_mass_mₑ": 12, "effective_density_of_valence_states_at_300_K_per_cm3": 1e+21, "distance_to_the_next_valence_band_of_its_spin_eV": 0.0}, "ground_state": {"method": "r²SCAN", "program": "dft", "energy_above_hull_meV_per_atom": 9, "magnetic_order": "antiferromagnetic"}, "notes_on_the_results": {"notes": ["Electrons: 1.44 mₑ along c, 6.48 along b and over 210 normal to the bc plane, with a harmonic mean of 3.52. Their density-of-states mass, with all bands and valleys, is 9.22 mₑ. At the edge's own wavevector, the next band of its spin lies 0.01 eV higher. Among the states within 0.1 eV of the edge, that vertical distance falls to zero.", "Holes: 0.94 mₑ along c, 9.19 along b and 220 normal to the bc plane, with a harmonic mean of 2.55. Their density-of-states mass, with all bands and valleys, is 11.8 mₑ. At the edge's own wavevector, the next band of its spin lies 0.08 eV lower. Among the states within 0.1 eV of the edge, that vertical distance falls to zero.", "The gap of these bands, 0.84 eV, is well under HSE06's, 1.96, so their edges may be other states than the real ones, or have other shapes.", "The magnetic cell is twice as large as the crystal's primitive cell. That folds the bands, so the next band can be the same one, brought from another wavevector.", "The remaining notes are on the crystal's structure and ground state.", "The crystal lies 9 meV per atom above another structure of this formula, one from our own calculations in space group I4_1md.", "The ground state's band edges weren't searched for again with spin–orbit coupling, so its gap with that may be too wide.", "Without a U, the gap in r²SCAN of a compound with moments on an open d shell can be several times too narrow."], "on_the_method": {"known_error": "We have no test on magnets or on bands as narrow as its electrons', whose masses depend strongly on the functional, and whose real carriers often hop as small polarons."}}, "run_times": {"this_property": ["r²SCAN single point with band energies, 9 runs (48 atoms, 80 k-points, spin-polarised): from 52 s (bands at 2 k-points) to 5.6 min (bands at 160 k-points) on 16 vCPUs (Intel Xeon), summing to 27 min.", "BoltzTraP2, band interpolation and Boltzmann transport (48 atoms, 28 bands, 569 irreducible k-points): 26 s on 4 vCPUs (Intel Xeon).", "Together these used 7.1 vCPU-hours."]}}